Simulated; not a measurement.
{"title": "B dissolved in CoSi, between its sites and at its vacancies", "series": ["B in silicides, at vacancies", "B in silicides, between the sites", "Light impurities in CoSi, at Co vacancies", "Light impurities in CoSi, at Si vacancies", "Light impurities in CoSi, between the sites"], "method": "Plane-wave PAW DFT in VASP 6.6.1, in a neutral periodic cell of the ideal crystal, of fixed size, with no spin–orbit coupling. The supercells have no spin, though PBEsol tested the guest's main structures for a moment. The learned potentials PET-OMat-S 1.0 and PET-MAD-S 1.6 proposed structures and shaped the optimiser's steps, and give none of the values. r²SCAN relaxed them with quicker settings: a coarse 2×2×2 k-mesh, a smearing of 0.2 eV, a cutoff of 400 eV, and softer PAW datasets, some with fewer semicore shells. Those also gave the guest's force constants, by central differences with the host held still. Its final energies are single points at 500 eV, with the recommended or harder datasets, on a 5×5×5 mesh in the coarse mesh's density (Harris's energy), extrapolated from a smearing of 0.1 eV to none. For those each structure was given any symmetry that it had within 0.1 Å, and stretched to those datasets' lattice, which was relaxed at 800 eV. r²SCAN+rVV10, PBEsol and RPBE gave single points at those structures on the coarse mesh, stretched to each one's own lattice (for r²SCAN+rVV10 only to first order, by the pressure), and take r²SCAN's correction for the mesh and its force constants. Each relaxed its own gases and elements.", "search": "Each potential relaxed the guest from starts all over the crystal and within 2.8 Å of each vacancy, and shook the lowest forms. Forms with a neighbour of another element in the vacancy, and the guest at that neighbour's site, were also sought. r²SCAN screened the unlike low ones by single points, and relaxed the likeliest. A lower form can be missed, and the guest meets no other defect or guest. Twenty random cases were searched again, harder and from another seed but with the same potentials. They gave no lower interstitial, and one trap that was 0.04 eV lower. ", "definitions": "A solution energy is that of putting one guest atom in the crystal, in the lowest form found, and is positive where that costs energy. It's static unless it has the zero-point energies, of the guest and the gas alone. At a vacancy the guest may take the empty site or lie beside it, and the removed atom joins its own pure element (hexagonal close-packed Co; diamond-cubic Si), so those energies are lower in a crystal that is poor in that element, and the sites are not for one equilibrium. A binding energy is that gained when an interstitial guest meets a vacancy that is already there. A solubility is the guests per host atom in equilibrium with 1 bar of each named gas, for an ideal gas and guests that don't meet. Above about −2 it only says how far the guest's activity must fall for the solution to be dilute, and any compound that the guest forms with the host would cap it. Values at a temperature count the guest's own harmonic vibrations and its equivalent places, but not the host's vibrations, expansion, melting or changes of phase, which can be worth a decade or two. A relaxation volume is the defect's swelling of the crystal at a fixed shape: the rise in the cell's pressure times its volume, over the bulk modulus for an even scaling of the perfect crystal. A free crystal's can differ much where the crystal is anisotropic or its atoms shift under pressure, and a small one even in sign. The strain energy is roughly what the even swelling would release, and hasn't been taken off.", "known_errors": "We found no sound measurement for this sort of guest and host, so these values are unchecked. In tests, a still finer mesh moved solution and binding energies by up to 0.07 eV (6%) in eight cases, harder datasets at 600 eV by up to 0.04 eV (1%) in six, and a self-consistent density moved five solution energies by up to 0.03 eV (1%). Seventeen metals' vacancies were within 3% of a second program's. The fine mesh's own correction can be 0.6 eV (20 to 60%), so the other methods, which borrow it, aren't wholly independent. The cell's size wasn't tested. Relaxation volumes come from the coarse mesh, and were up to 12% off for five interstitials, and probably about 20% for copper's vacancy, though one doubtful test gave 50%.", "host": {"name": "CoSi", "structure": "FeSi type", "space_group": "P2_13 (198)", "r²SCAN lattice constants, Å": [4.384, 4.384, 4.384], "r²SCAN bulk modulus, under a uniform stretch with no relaxation, GPa": 252, "supercell": "128 sites, about 12 Å or more from their images", "formation energy, eV per atom": {"r²SCAN": -0.51, "r²SCAN+rVV10": -0.53, "PBEsol": -0.74, "RPBE": -0.56}, "r²SCAN mean Bader charges, e": {"Co": -0.54, "Si": 0.54}}, "forms": {"as an interstitial": {"solution energy, eV": {"from α-rhombohedral B": {"static": {"r²SCAN": 2.96, "r²SCAN+rVV10": 2.97, "PBEsol": 2.79, "RPBE": 2.64}}, "from B₂H₆, leaving H₂": {"static": {"r²SCAN": 3.08, "r²SCAN+rVV10": 3.01, "PBEsol": 2.85, "RPBE": 2.78}, "with zero-point energies": {"r²SCAN": 2.77, "r²SCAN+rVV10": 2.7, "PBEsol": 2.54, "RPBE": 2.48}}}, "agreement": "r²SCAN, r²SCAN+rVV10, PBEsol and RPBE put the static solution energy from α-rhombohedral B from 2.64 to 2.97 eV, a spread of 11% of r²SCAN's value.", "log₁₀ of the solubility in this form": {"under B₂H₆ and H₂": {"100 °C": {"r²SCAN": -34.4, "r²SCAN+rVV10": -33.4, "PBEsol": -31.4, "RPBE": -30.5}, "400 °C": {"r²SCAN": -17.0, "r²SCAN+rVV10": -16.5, "PBEsol": -15.3, "RPBE": -14.9}, "800 °C": {"r²SCAN": -8.8, "r²SCAN+rVV10": -8.5, "PBEsol": -7.8, "RPBE": -7.5}}}, "r²SCAN's lowest form": {"form": "The guest lies 1.64 Å from the nearest site, which is one of Si.", "guest's nearest atoms' distances, Å": {"Si": [1.95, 1.95, 1.95], "Co": [1.98, 1.98, 1.98, 2.09]}, "guest's Bader charge, e": -1.52, "guest's Bader volume, Å³": 9.0, "quanta of the guest's vibrations, meV": [75, 92, 92], "relaxation volume, Å³": 8.1, "strain energy of the fixed cell, eV": 0.04, "atoms around the guest (x y z from it, Å)": "Si -0.54 -1.09 1.52; Si 1.09 1.52 0.54; Si -1.52 0.54 -1.09; Co 0.85 0.42 -1.74; Co 1.74 -0.85 0.42; Co -0.42 -1.74 -0.85; Co -1.21 1.21 1.21; Co -2.63 -0.89 0.43; Co -0.43 2.63 -0.89; Co 0.89 0.43 2.63; Si 1.75 -1.75 -1.75; Si 0.90 -3.14 0.46; Si 3.14 0.46 -0.90; Si -0.46 -0.90 -3.14"}}, "at the Co vacancy": {"lone vacancy's formation energy, eV": {"r²SCAN": 1.25, "r²SCAN+rVV10": 1.32, "PBEsol": 1.63, "RPBE": 1.38}, "solution energy, with the making of the vacancy, eV": {"from α-rhombohedral B": {"static": {"r²SCAN": 3.78, "r²SCAN+rVV10": 3.82, "PBEsol": 3.85, "RPBE": 3.61}}, "from B₂H₆, leaving H₂": {"static": {"r²SCAN": 3.91, "r²SCAN+rVV10": 3.86, "PBEsol": 3.9, "RPBE": 3.75}, "with zero-point energies": {"r²SCAN": 3.55, "r²SCAN+rVV10": 3.49, "PBEsol": 3.55, "RPBE": 3.4}}}, "binding energy, eV": {"static": {"r²SCAN": 0.43, "r²SCAN+rVV10": 0.47, "PBEsol": 0.57, "RPBE": 0.4}, "with zero-point energies": {"r²SCAN": 0.48, "r²SCAN+rVV10": 0.52, "PBEsol": 0.62, "RPBE": 0.45}}, "agreement": "r²SCAN, r²SCAN+rVV10, PBEsol and RPBE put the static binding energy from 0.40 to 0.57 eV, a spread of 40% of r²SCAN's value.", "log₁₀ of the vacancies per host atom that would trap half of the guests": {"100 °C": {"r²SCAN": -7.4, "r²SCAN+rVV10": -8.1, "PBEsol": -9.3, "RPBE": -7.1}, "400 °C": {"r²SCAN": -4.7, "r²SCAN+rVV10": -5.1, "PBEsol": -5.8, "RPBE": -4.5}, "800 °C": {"r²SCAN": -3.5, "r²SCAN+rVV10": -3.7, "PBEsol": -4.1, "RPBE": -3.4}}, "in r²SCAN": {"form": "The guest lies 0.89 Å from the nearest site, which is one of Co. Site with no atom of its own within 0.7 Å: Co (0.9 Å from the guest).", "guest's nearest atoms' distances, Å": {"Co": [1.99, 2.05, 2.39], "Si": [2.06, 2.08, 2.37, 2.56]}, "guest's Bader charge, e": -0.77, "guest's Bader volume, Å³": 9.7, "quanta of the guest's vibrations, meV": [37, 55, 69], "relaxation volume, Å³": 2.2, "strain energy of the fixed cell, eV": 0.0, "atoms around the guest (x y z from it, Å)": "Co -1.13 0.98 1.31; Co 0.97 1.81 0.06; Si -0.31 -1.21 1.64; Si 2.06 -0.27 0.01; Si -1.12 1.91 -0.84; Co 0.93 -2.20 0.06; Si -2.54 -0.28 0.04; Si 1.04 1.02 -2.18; Si 1.11 1.08 2.28; Si -1.16 -2.50 -0.80; Co 1.95 -1.14 -2.13; Si -0.26 -1.06 -2.97; Co 1.97 -1.15 2.31; Co -2.41 -1.14 -2.09; Co -1.15 1.04 -3.01"}}, "at the Si vacancy": {"lone vacancy's formation energy, eV": {"r²SCAN+rVV10": 2.9, "PBEsol": 3.14, "RPBE": 2.51}, "solution energy, with the making of the vacancy, eV": {"from α-rhombohedral B": {"static": {"r²SCAN": 1.65, "r²SCAN+rVV10": 1.68, "PBEsol": 1.74, "RPBE": 1.58}}, "from B₂H₆, leaving H₂": {"static": {"r²SCAN": 1.78, "r²SCAN+rVV10": 1.71, "PBEsol": 1.79, "RPBE": 1.72}, "with zero-point energies": {"r²SCAN": 1.39, "r²SCAN+rVV10": 1.33, "PBEsol": 1.41, "RPBE": 1.34}}}, "binding energy, eV": {"static": {"r²SCAN+rVV10": 4.19, "PBEsol": 4.2, "RPBE": 3.57}, "with zero-point energies": {"r²SCAN": 4.12, "r²SCAN+rVV10": 4.26, "PBEsol": 4.27, "RPBE": 3.64}}, "log₁₀ of the vacancies per host atom that would trap half of the guests": {"100 °C": {"r²SCAN": -56.4, "r²SCAN+rVV10": -58.3, "PBEsol": -58.4, "RPBE": -49.9}, "400 °C": {"r²SCAN": -31.8, "r²SCAN+rVV10": -32.9, "PBEsol": -33.0, "RPBE": -28.3}, "800 °C": {"r²SCAN": -20.5, "r²SCAN+rVV10": -21.2, "PBEsol": -21.2, "RPBE": -18.2}}, "in r²SCAN": {"form": "The guest is on a site of Si, 0.08 Å from its centre.", "guest's nearest atoms' distances, Å": {"Co": [2.18, 2.18, 2.18, 2.25, 2.42, 2.42, 2.42], "Si": [2.66, 2.66, 2.66, 2.72, 2.72, 2.72]}, "guest's Bader charge, e": -0.17, "guest's Bader volume, Å³": 8.5, "quanta of the guest's vibrations, meV": [31, 31, 47], "relaxation volume, Å³": -4.5, "strain energy of the fixed cell, eV": 0.01, "atoms around the guest (x y z from it, Å)": "Co 0.79 -2.03 -0.09; Co -0.09 -0.79 2.03; Co 2.03 0.09 0.79; Co -1.30 1.30 -1.30; Co -2.28 0.10 0.82; Co 0.82 2.28 -0.10; Co -0.10 -0.82 -2.28; Si 0.76 1.42 2.12; Si -1.42 -2.12 0.76; Si 2.12 -0.76 -1.42; Si -1.39 2.21 0.78; Si -2.21 -0.78 -1.39; Si 0.78 1.39 -2.21"}}}, "run_times": ["a perfect crystal, relaxed in r²SCAN in VASP, 5 runs (2 to 12 atoms): 74 to 417 s each on 32 vCPUs (AMD EPYC, Intel Xeon).", "a perfect crystal, relaxed in PBEsol in VASP, 4 runs (2 to 12 atoms): 35 to 209 s each on 32 vCPUs (AMD EPYC, Intel Xeon).", "a perfect crystal, relaxed in RPBE in VASP, 4 runs (2 to 12 atoms): 33 to 324 s each on 32 vCPUs (AMD EPYC, Intel Xeon).", "a perfect crystal, relaxed in r²SCAN+rVV10 in VASP, 4 runs (2 to 12 atoms): 77 to 400 s each on 32 vCPUs (AMD EPYC, Intel Xeon).", "a reference gas, relaxed in r²SCAN in VASP, with its vibrations, 2 runs (2 to 8 atoms): 197 to 926 s each on 16 vCPUs (AMD EPYC).", "a reference gas, relaxed in PBEsol in VASP, with its vibrations, 2 runs (2 to 8 atoms): 195 to 347 s each on 16 vCPUs (AMD EPYC).", "a reference gas, relaxed in RPBE in VASP, with its vibrations, 2 runs (2 to 8 atoms): 90 to 338 s each on 16 vCPUs (AMD EPYC).", "a reference gas, relaxed in r²SCAN+rVV10 in VASP, with its vibrations, 2 runs (2 to 8 atoms): 550 to 2,376 s each on 16 vCPUs (AMD EPYC).", "single points in r²SCAN and r²SCAN+rVV10 in VASP, with Bader charges by critic2, and r²SCAN's levels on the fine mesh, 8 runs (127 to 129 atoms): 2,757 to 8,087 s each on 32 vCPUs (AMD EPYC, Intel Xeon).", "a PBEsol single point in VASP, on the coarse mesh, 8 runs (127 to 129 atoms): 647 to 1,331 s each on 16 vCPUs (AMD EPYC, Intel Xeon).", "a RPBE single point in VASP, on the coarse mesh, 8 runs (127 to 129 atoms): 884 to 1,750 s each on 16 vCPUs (AMD EPYC, Intel Xeon).", "a search for forms and paths with the learned potential PET-OMat-S 1.0, which only proposes structures (129 atoms): 1,231 s on 8 vCPUs (AMD EPYC).", "a search for forms and paths with the learned potential PET-MAD-S 1.6, which only proposes structures (129 atoms): 1,108 s on 8 vCPUs (Intel Xeon).", "the choice of the next runs, with any further paths from the learned potential PET-OMat-S 1.0, 6 runs: 1 to 3 s each on 4 vCPUs (AMD EPYC, Intel Xeon).", "a r²SCAN single point in VASP, to screen a proposed structure, 25 runs (127 to 129 atoms): 781 to 2,610 s each on 16 vCPUs (AMD EPYC, Intel Xeon).", "a r²SCAN relaxation in VASP, with the guest's force constants, 4 runs (128 to 129 atoms): 1,877 to 3,019 s each on 32 vCPUs (AMD EPYC, Intel Xeon).", "a r²SCAN search for a saddle in VASP, with the guest's force constants and a descent to its ends, 3 runs (129 atoms): 2,829 to 15,166 s each on 32 vCPUs (AMD EPYC, Intel Xeon).", "a r²SCAN search for a saddle in VASP, from an elastic band, with the guest's force constants and a descent to its ends (129 atoms): 17,649 s on 32 vCPUs (Intel Xeon).", "PBEsol single points in VASP, with and without spin, 4 runs (128 to 129 atoms): 2,132 to 3,533 s each on 16 vCPUs (AMD EPYC).", "a search for single sites' forms with the learned potential PET-MAD-S 1.6, which only proposes structures, 2 runs (127 atoms): 418 to 723 s each on 4 vCPUs (AMD EPYC).", "a search for single sites' forms with the learned potential PET-OMat-S 1.0, which only proposes structures, 2 runs (127 atoms): 180 to 318 s each on 4 vCPUs (AMD EPYC).", "a r²SCAN relaxation in VASP, 2 runs (127 atoms): 1,200 to 1,360 s each on 32 vCPUs (AMD EPYC).", "a search for the guest's forms at a vacancy with the learned potential PET-OMat-S 1.0, which only proposes structures, 4 runs (128 atoms): 105 to 272 s each on 8 vCPUs (AMD EPYC, Intel Xeon).", "a search for the guest's forms at a vacancy with the learned potential PET-MAD-S 1.6, which only proposes structures, 2 runs (128 atoms): 361 to 370 s each on 8 vCPUs (AMD EPYC)."]}